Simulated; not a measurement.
{"formula": "GeP2", "space_group": "Pbam", "property": "band gap", "method": {"name": "HSE06, without phonons or spin–orbit coupling, but for the values that name the coupling", "program": "dft", "known_error": "In our tests on 150 semiconductors to which it gave 1 to 4 eV, HSE06 missed the measured gap by 0.3 eV on average, and was up to about 1 eV too narrow in ionic ones."}, "notes": ["Coordinates of k are in the reciprocal axes of the conventional cell."], "caution": "The crystal's structure or ground state is in some doubt; see the notes after the results.", "values": {"band_gap_eV": 1.64, "gap_type": "direct", "valence_top_at": "zone-boundary point k = (0.5, 0, 0)", "conduction_bottom_at": "zone-boundary point k = (0.5, 0, 0)", "least_direct_gap_eV": 1.64, "band_gap_with_spin_orbit_eV": 1.65}, "structure": {"cell": {"a": 10.056, "b": 14.477, "c": 3.504}, "sites": [["Ge", "4g", 0.0849, 0.1429, 0], ["Ge", "4h", 0.1978, 0.7686, 0.5], ["P", "4g", 0.1561, 0.2957, 0], ["P", "4g", 0.2242, 0.5486, 0], ["P", "4h", 0.0542, 0.8959, 0.5], ["P", "4h", 0.1123, 0.6121, 0.5]], "relaxed_in": "r²SCAN+rVV10", "starting_structure": "a guess, made by putting other elements into another crystal's structure, and relaxing or resizing it with learned potentials"}, "ground_state": {"method": "r²SCAN+rVV10", "program": "dft", "energy_above_hull_meV_per_atom": 3, "band_gap_eV": 1.19, "magnetic_order": "none"}, "notes_on_the_results": {"notes": ["The gap with spin–orbit coupling is HSE06's, plus the 0.01 eV that the coupling adds to the gap in r²SCAN on this structure.", "The remaining notes are on the crystal's structure and ground state.", "Learned potentials relaxed some other structures of this formula and put them higher, and DFT didn't calculate them, so one may still be lower."]}, "run_times": {"this_property": ["HSE06 single point with band energies (24 atoms, 32 k-points, bands at 6 k-points): 39 s on 32 vCPUs (AMD EPYC).", "r²SCAN single point (24 atoms, 20 k-points): 12 s on 4 vCPUs (AMD EPYC).", "r²SCAN single point (24 atoms, 84 k-points): 12 s on 16 vCPUs (AMD EPYC).", "r²SCAN single point with band energies, 2 runs (24 atoms, 20 k-points): 8 s (bands at 14 k-points) and 15 s (bands at 43 k-points) on 16 vCPUs (AMD EPYC).", "r²SCAN single point with band energies, 2 runs (24 atoms, 20 k-points): 14 s (bands at 7 k-points) and 17 s (bands at 12 k-points) on 4 vCPUs (AMD EPYC).", "r²SCAN+SOC single point with band energies (24 atoms, 20 k-points, with a search for the band edges over many further k-points): 22 s on 16 vCPUs (AMD EPYC).", "Together these used 39 vCPU-minutes.", "Of these, the runs added for a study of the band edges with spin–orbit coupling (methods run: r²SCAN, r²SCAN+SOC) used 18 vCPU-minutes.", "A calculation may also rest on runs that weren't added for it."]}}